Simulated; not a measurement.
{"reaction": "IrCl3 + BH3 → IrHCl2 + BH2Cl", "what": "Exchange of ligands in the gas: Cl on Ir changes places with H on the B of BH3.", "about": "One reaction of two uncharged molecules in the gas. The first is a precursor for atomic layer or chemical vapour deposition, a fragment of one or the product of its earlier exchanges, and the other a co-reactant, etchant, by-product or radical that it may meet. Such reactions run where doses overlap, and are only analogues of those on a surface. The reaction was listed by rule, so the same pair may react faster in another way, and its molecules may never have been made. Each is taken as a monomer, though some, such as BH3 and many of Al's, dimerise. Formulas show which atoms are joined, and no multiple bonds.", "method": {"program": "PySCF 2.15.1, in Gaussian basis sets with density fitting. Elements beyond Kr have scalar-relativistic core potentials, and lighter ones no relativity.", "search": "The learned potential OrbMol-v2 searched each molecule's shapes, conformers and spins. It sought the path from random guesses with the bonds half made, and by drawing the free molecules together, and followed each saddle down on both sides. Isomers of one complex are taken to interconvert freely.", "structures": "The lowest few forms of each molecule and the lowest path's saddles were relaxed in ωB97X-D3(BJ), in def2-TZVP with def2-SVP on C and H. So were that path's intermediates, and the reactants' complex and the deepest one where the potential binds them by over 34 kJ/mol, in one whole spin. That functional also gave the harmonic vibrations (by finite differences), the dipoles, the Mayer bond orders and the Hirshfeld charges, whose free atoms are spherical, spin-restricted Hartree–Fock ones.", "energies": "Single points on those structures in def2-TZVPD, with no counterpoise correction. ωB97M-V is the main method, and each molecule has the spin that is lowest in it. Open shells are unrestricted, and so is a singlet saddle, pair's complex or molecule with a partly filled d shell, where ωB97X-D3(BJ) finds that lower. Those states were tested for stability only in that functional, from which the others start. The d⁰ molecules of Cr, Ru and Os were tested too, unless a doubt says otherwise, but are taken as open shells only where all four functionals prefer that by 8 kJ/mol or more, since exact exchange favours it. Other singlet molecules are restricted and untested. r²SCAN has no exact exchange, and usually puts barriers too low. Spin–orbit coupling is left out, but for the levels of free O, OH and halogen atoms, which are from separate first-order PBE0 runs in our DFT code.", "CCSD(T)": "On restricted Hartree–Fock orbitals with a frozen core, in def2-TZVPP, plus MP2's change on going to def2-QZVPP. It isn't extrapolated to a complete basis. Transition metals' outer s and p shells, and the d shells of Ga to Br and In to I, are correlated in these valence bases with no counterpoise correction, which overbinds their saddles and complexes (by up to 26 kJ/mol, or 39%, in a few tests in MP2).", "thermal_terms": "Ideal gases at 1 bar, of rigid rotors with unscaled harmonic vibrations, each in one conformer. The entropy of modes under about 100 cm⁻¹ is damped by Grimme's formula. All the methods share these terms.", "rates": "Transition-state theory from the free reactants over each saddle, with Eckart's tunnelling. That is in series with their meeting, as hard spheres 5 Å across, and with the products' parting, by detailed balance with such a meeting (or for a single product, with its falling apart at kT/h). They're forward rates, in the limit of high pressure, with any complex in a steady state. An error of 10 kJ/mol changes one eightfold at 300 °C. The shared entropies' error can be tenfold too, and isn't in the spread."}, "known_errors": ["Against measurements on small molecules, ωB97M-V missed three of our five marks. Its reaction enthalpies are off by 7 kJ/mol on average (8%) in 27 cases with no transition metal, which passed, and by 20 (24%) in 14 with one, which missed. Its 16 rates of abstraction are off threefold on average, which passed. Its 12 other rates are off twentyfold, and their changes between like cases by 106%, which missed. The worst are its only two of transition metals: Ti(NMe2)4 with NH3 is ten million times too slow, for no known reason, and Fe(CO)4 with H2, which changes spin, 20,000 times too fast. Its 20 activation energies are off by 7 kJ/mol (42%), which missed. In that order CCSD(T), which lacks that Ti case, is off by 6%, 16%, elevenfold, eightfold and 21%. Four more cases have no calculated rate. Nearly all the rates are of silanes and germanes, and none is of Mo, W, Ru, Rh or Ir, nor of an exchange between centres, a silylation, an addition to an oxo or a transfer of O.", "In 47 random cases with a rate, most of them small, a separate search from other random starts gave one over ten times higher in 1 (2%), by 300,000 times, and over ten times lower in 2.", "DFT refines only the potential's lowest saddle for a stage, unless that fails. "], "molecules": {"IrCl3": {"spin": "triplet", "other_spins_over_it_kJ_mol": {"singlet": {"ωB97M-V": 14.1, "PW6B95-D3(BJ)": 18.3, "PBE0-D3(BJ)": 24.4, "r²SCAN-D4": 32.8}}, "reacting_bonds": ["Ir–Cl 2.18 Å, order 1.14"], "charges_e": ["Ir +0.28"], "dipole_D": 1.08, "symmetry_number": 2}, "BH3": {"spin": "singlet", "reacting_bonds": ["B–H 1.20 Å, order 0.98"], "charges_e": ["B +0.18"], "dipole_D": 0.0, "symmetry_number": 6}, "IrHCl2": {"spin": "triplet", "other_spins_over_it_kJ_mol": {"singlet, as one determinant that mixes spins (⟨S²⟩ is 0.86 in ωB97M-V), so the pure spin's gap can be twice this": {"ωB97M-V": 21.3, "PBE0-D3(BJ)": 20.8, "r²SCAN-D4": 24.2}}, "reacting_bonds": ["Ir–H 1.54 Å, order 0.98"], "charges_e": ["Ir +0.21"], "dipole_D": 0.2, "symmetry_number": 2}, "BH2Cl": {"spin": "singlet", "reacting_bonds": ["B–Cl 1.74 Å, order 1.32"], "charges_e": ["B +0.17"], "dipole_D": 0.64, "symmetry_number": 2}}, "reaction_enthalpy_at_298_K_kJ_mol": {"ωB97M-V": -128.6, "PBE0-D3(BJ)": -124.2, "r²SCAN-D4": -119.0, "CCSD(T)": -120.7, "range": "9.6 kJ/mol, 8% of their mean size", "signs": "agree"}, "of_which_zero_point_kJ_mol": 1.6, "reaction_entropy_at_298_K_J_mol_K": 13.2, "ωB97M-V_reaction_free_energy_at_1_bar_kJ_mol": {"100 °C": -133.6, "200 °C": -135.1, "300 °C": -136.5, "400 °C": -138.0}, "paths": [{"whole_spin": "triplet", "tries": 64, "path": "The lowest found. A lower one may exist.", "stages": [{"no_saddle_in_DFT": "On the potential the free reactants can fall together into the products' complex with no barrier. ωB97X-D3(BJ) single points at 18 places on that approach, from -6 to -148 kJ/mol over those molecules in their lowest spins, rise by 12 kJ/mol, so there may be a barrier of up to about that, but a search from their top found no saddle of this reaction."}], "lowest_complexes_found": [{"what": "the products' complex", "enthalpy_over_the_free_reactants_at_298_K_kJ_mol": {"ωB97M-V": -186.2, "PW6B95-D3(BJ)": -181.3, "PBE0-D3(BJ)": -189.7, "r²SCAN-D4": -178.0, "range": "11.7 kJ/mol, 6% of their mean size", "signs": "agree"}, "entropy_at_298_K_J_mol_K": -150.0, "parting": ["Ir–Cl 2.66 Å, order 0.22", "B–H 3.48 Å, order 0.00"], "forming": ["Ir–H 1.55 Å, order 0.96", "B–Cl 1.85 Å, order 1.03"], "other_bonds_between_the_two": ["Ir–B 2.33 Å, order 0.24", "Ir–H 1.92 Å, order 0.25", "Cl–B 1.95 Å, order 0.79"], "charge_on_the_first_reactants_atoms_e": 0.05, "spin_on_them": 1.82}, {"what": "the reactants' complex", "enthalpy_over_the_free_reactants_at_298_K_kJ_mol": {"ωB97M-V": -112.1, "PBE0-D3(BJ)": -140.4, "r²SCAN-D4": -156.6, "range": "44.5 kJ/mol, 33% of their mean size", "signs": "agree"}, "entropy_at_298_K_J_mol_K": -151.7, "parting": ["Ir–Cl 2.21 Å, order 1.06", "B–H 1.45 Å, order 0.41"], "forming": ["Ir–H 1.69 Å, order 0.51", "B–Cl 3.07 Å, order 0.06"], "other_bonds_between_the_two": ["Ir–B 2.09 Å, order 0.80"], "charge_on_the_first_reactants_atoms_e": -0.01, "spin_on_them": 2.0}]}], "rates": {"no_saddle": "The methods enter only by the reaction's free energy, so their agreement says nothing of the rate's error.", "°C": [100, 200, 300, 400], "log10_rate_constant_cm3_per_molecule_and_s": {"hard spheres": [-9.2, -9.2, -9.1, -9.1]}, "ωB97M-V_log10_chance_per_collision": [0.0, 0.0, 0.0, 0.0], "ωB97M-V_limited_at_300_°C_by": "the reactants' meeting, so this is only a ceiling, and the need to line up can make the real rate far lower"}, "doubts": ["An open 5d shell has strong spin–orbit coupling, which is left out, and can move these energies by tens of kJ/mol.", "Some of these results are doubtful; see the notes after them."], "notes_on_the_results": {"doubts": ["IrHCl2 didn't converge in PW6B95-D3(BJ).", "CCSD(T) is unsure for IrHCl2, whose T1 diagnostic is 0.083.", "A complex didn't converge in PW6B95-D3(BJ).", "A stage of the triplet path has no saddle in DFT, and its rate takes that stage to be no bottleneck."]}, "run_times": ["search over shapes, conformers and spins, with the learned potential OrbMol-v2, 4 runs (4 atoms): 12 to 19 s each on 4 vCPUs (AMD EPYC, Intel Xeon).", "ωB97X-D3(BJ) relaxations and vibrations, and single points in four functionals, in PySCF, 2 runs (4 atoms): 635 to 2,136 s each on 16 vCPUs (AMD EPYC).", "ωB97X-D3(BJ) relaxations and vibrations, and single points in four functionals, in PySCF, 2 runs (4 atoms): 14 to 18 s each on 4 vCPUs (AMD EPYC).", "search for a reaction's path, with the learned potential OrbMol-v2 (8 atoms): 133 s on 16 vCPUs (Intel Xeon).", "ωB97X-D3(BJ) single points along a path, and a saddle search from its top, in PySCF (8 atoms): 4,141 s on 8 vCPUs (AMD EPYC).", "ωB97X-D3(BJ) relaxation of a complex, its vibrations, and single points in four functionals, in PySCF, 2 runs (8 atoms): 517 to 2,898 s each on 8 vCPUs (AMD EPYC).", "CCSD(T) in a triple-zeta basis, and MP2 in that and a quadruple-zeta one, in PySCF, 2 runs (4 atoms): 600 to 628 s each on 8 vCPUs (AMD EPYC, Intel Xeon).", "CCSD(T) in a triple-zeta basis, and MP2 in that and a quadruple-zeta one, in PySCF, 2 runs (4 atoms): 5 to 42 s each on 4 vCPUs (AMD EPYC)."]}